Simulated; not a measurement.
{"series": "Wet etching by F⁻, with 1 further water molecule: Si–OSiH₃, with F or OSiH₃ on the centre", "what_changes": "the number of OSiH₃ groups on the centre", "about": "These values are gathered from the members' own records, and the series may have further members that aren't given here. A pair of members is compared in the methods that have both. The methods disagree on it if two put it in opposite orders, each by more than any stated margin, and it's otherwise too close to tell if one is within that margin. Signs are counted likewise. A percentage is null where the mean size is within the margin. Agreement between methods doesn't show that they're right.", "quantities": [{"quantity": "the free-energy barrier at 25 °C, in kJ/mol, as the largest rise from the separate reactants, their complex or an intermediate", "methods_and_checks": ["Each cluster is a free molecule, whose name gives the bond that breaks after a dash, or as atoms 1 and 2 of its SMILES, and one step's rate isn't a film's etch rate. The functionals' values are def2-TZVPD single points by PySCF 2.15.1, in SMD water unless another continuum is named, on B3LYP-D4's structures, which a learned potential proposed, and with B3LYP-D4's vibrations. Any CCSD(T) is Psi4 1.11's DLPNO, with MP2's correction to the basis limit and ωB97M-V's solvation. The separate reactants are the cluster alone, and the etchant with its waters, each at 1 mol/L but for water, which is pure. Every method's barrier is along the path whose top is the lowest found by ωB97M-V, though it may start from a minimum beside that path, and every method's highest free energy is on that same path, which needn't be the lowest by the other methods. These calculations missed their check against measurements. ωB97M-V's barriers are 13 kJ/mol (17%) off on average for molecules in water, and order 49 of 53 clearly different pairs rightly, but its differences are about as far off as the measured ones are large. Against films' etch rates it's 27 kJ/mol (30%) off for Si, Ge and their compounds, and 44 (54%) too low for metals' oxides. It orders only 24 of 35 clear pairs of films rightly, and wrongly makes nitride faster than silica in dilute HF, and Ge slower than Si in H₂O₂.", "The continuum alone hydrates a small ion too weakly, so with few waters the separate reactants lie too high, by tens of kJ/mol where there are none, and the levels above them are too low. The barrier can still be much higher, with so little water to carry a proton or hydrate the group that leaves."], "members": [{"member": "SiF₃–OSiH₃", "note": "Associative.", "ωB97M-V": 74.7, "PBE0-D3(BJ)": 73.2, "r²SCAN-D4": 67.0, "LC-ωPBE-D3(BJ)": 72.7, "CCSD(T)": 84.4, "ωB97M-V in C-PCM": 73.5}, {"member": "Si(OSiH₃)F₂–OSiH₃", "note": "Associative.", "ωB97M-V": 85.9, "PBE0-D3(BJ)": 84.3, "r²SCAN-D4": 77.7, "LC-ωPBE-D3(BJ)": 83.9, "CCSD(T)": 95.0, "ωB97M-V in C-PCM": 82.5}], "agreement": {"margin": 4.0, "all methods": {"on_each_member's_sign": {"agree": 2, "disagree": 0}, "on_each_pair's_order": {"agree": 1, "disagree": 0}}, "PBE0-D3(BJ) against ωB97M-V": {"on_each_member's_sign": {"agree": 2, "disagree": 0}, "on_each_pair's_order": {"agree": 1, "disagree": 0}, "mean_difference": -1.55, "mean_absolute_difference_as_percent_of_the_mean_size": 1.9, "mean_absolute_difference_in_changes_between_members_as_percent_of_their_mean_size": 0.9}, "r²SCAN-D4 against ωB97M-V": {"on_each_member's_sign": {"agree": 2, "disagree": 0}, "on_each_pair's_order": {"agree": 1, "disagree": 0}, "mean_difference": -7.95, "mean_absolute_difference_as_percent_of_the_mean_size": 9.9, "mean_absolute_difference_in_changes_between_members_as_percent_of_their_mean_size": 4.5}, "LC-ωPBE-D3(BJ) against ωB97M-V": {"on_each_member's_sign": {"agree": 2, "disagree": 0}, "on_each_pair's_order": {"agree": 1, "disagree": 0}, "mean_difference": -2.0, "mean_absolute_difference_as_percent_of_the_mean_size": 2.5, "mean_absolute_difference_in_changes_between_members_as_percent_of_their_mean_size": 0.0}, "CCSD(T) against ωB97M-V": {"on_each_member's_sign": {"agree": 2, "disagree": 0}, "on_each_pair's_order": {"agree": 1, "disagree": 0}, "mean_difference": 9.4, "mean_absolute_difference_as_percent_of_the_mean_size": 11.7, "mean_absolute_difference_in_changes_between_members_as_percent_of_their_mean_size": 5.4}, "ωB97M-V in C-PCM against ωB97M-V": {"on_each_member's_sign": {"agree": 2, "disagree": 0}, "on_each_pair's_order": {"agree": 1, "disagree": 0}, "mean_difference": -2.3, "mean_absolute_difference_as_percent_of_the_mean_size": 2.9, "mean_absolute_difference_in_changes_between_members_as_percent_of_their_mean_size": 19.6}}}, {"quantity": "the path's highest free energy above the separate reactants at 25 °C, in kJ/mol", "methods_and_checks": ["Each cluster is a free molecule, whose name gives the bond that breaks after a dash, or as atoms 1 and 2 of its SMILES, and one step's rate isn't a film's etch rate. The functionals' values are def2-TZVPD single points by PySCF 2.15.1, in SMD water unless another continuum is named, on B3LYP-D4's structures, which a learned potential proposed, and with B3LYP-D4's vibrations. Any CCSD(T) is Psi4 1.11's DLPNO, with MP2's correction to the basis limit and ωB97M-V's solvation. The separate reactants are the cluster alone, and the etchant with its waters, each at 1 mol/L but for water, which is pure. Every method's barrier is along the path whose top is the lowest found by ωB97M-V, though it may start from a minimum beside that path, and every method's highest free energy is on that same path, which needn't be the lowest by the other methods. These calculations missed their check against measurements. ωB97M-V's barriers are 13 kJ/mol (17%) off on average for molecules in water, and order 49 of 53 clearly different pairs rightly, but its differences are about as far off as the measured ones are large. Against films' etch rates it's 27 kJ/mol (30%) off for Si, Ge and their compounds, and 44 (54%) too low for metals' oxides. It orders only 24 of 35 clear pairs of films rightly, and wrongly makes nitride faster than silica in dilute HF, and Ge slower than Si in H₂O₂.", "The continuum alone hydrates a small ion too weakly, so with few waters the separate reactants lie too high, by tens of kJ/mol where there are none, and the levels above them are too low. The barrier can still be much higher, with so little water to carry a proton or hydrate the group that leaves."], "members": [{"member": "SiF₃–OSiH₃", "ωB97M-V": 26.6, "PBE0-D3(BJ)": 29.5, "r²SCAN-D4": 24.9, "LC-ωPBE-D3(BJ)": 30.4, "CCSD(T)": 29.2, "ωB97M-V in C-PCM": 29.2}, {"member": "Si(OSiH₃)F₂–OSiH₃", "ωB97M-V": 33.3, "PBE0-D3(BJ)": 40.1, "r²SCAN-D4": 30.1, "LC-ωPBE-D3(BJ)": 40.0, "CCSD(T)": 44.5, "ωB97M-V in C-PCM": 35.6}], "agreement": {"margin": 4.0, "all methods": {"on_each_member's_sign": {"agree": 2, "disagree": 0}, "on_each_pair's_order": {"agree": 1, "disagree": 0}}, "PBE0-D3(BJ) against ωB97M-V": {"on_each_member's_sign": {"agree": 2, "disagree": 0}, "on_each_pair's_order": {"agree": 1, "disagree": 0}, "mean_difference": 4.85, "mean_absolute_difference_as_percent_of_the_mean_size": 16.2, "mean_absolute_difference_in_changes_between_members_as_percent_of_their_mean_size": 58.2}, "r²SCAN-D4 against ωB97M-V": {"on_each_member's_sign": {"agree": 2, "disagree": 0}, "on_each_pair's_order": {"agree": 1, "disagree": 0}, "mean_difference": -2.45, "mean_absolute_difference_as_percent_of_the_mean_size": 8.2, "mean_absolute_difference_in_changes_between_members_as_percent_of_their_mean_size": 22.4}, "LC-ωPBE-D3(BJ) against ωB97M-V": {"on_each_member's_sign": {"agree": 2, "disagree": 0}, "on_each_pair's_order": {"agree": 1, "disagree": 0}, "mean_difference": 5.25, "mean_absolute_difference_as_percent_of_the_mean_size": 17.5, "mean_absolute_difference_in_changes_between_members_as_percent_of_their_mean_size": 43.3}, "CCSD(T) against ωB97M-V": {"on_each_member's_sign": {"agree": 2, "disagree": 0}, "on_each_pair's_order": {"agree": 1, "disagree": 0}, "mean_difference": 6.9, "mean_absolute_difference_as_percent_of_the_mean_size": 23.0, "mean_absolute_difference_in_changes_between_members_as_percent_of_their_mean_size": 128.4}, "ωB97M-V in C-PCM against ωB97M-V": {"on_each_member's_sign": {"agree": 2, "disagree": 0}, "on_each_pair's_order": {"agree": 1, "disagree": 0}, "mean_difference": 2.45, "mean_absolute_difference_as_percent_of_the_mean_size": 8.2, "mean_absolute_difference_in_changes_between_members_as_percent_of_their_mean_size": 4.5}}}]}